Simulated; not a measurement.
{"formula": "Cu4Zr7S16", "space_group": "R3m", "property": "orbital make-up of the electronic states", "method": {"name": "r²SCAN, with Löwdin's projections of the states", "program": "our DFT code", "known_error": "In our tests on 61 crystals, our DFT code and VASP agreed within 0.05 eV on a centre and 1 point on a share nine times in ten, but another choice of orbitals often changes a share by 10 to 60% of itself, and typically moves a centre by 0.1 eV, or by 0.3 for an early metal's d and 0.7 for a metal's p."}, "notes": ["Our DFT code projects the states on free atoms' orbitals, made orthogonal by Löwdin's method, and our own script averages over energy, so counts and shares are approximate.", "A shell's centre is the mean energy of the middle 80% of its filled states, over all its element's atoms, and its marks are the means around their 10% and 90% points. Its count includes its share of the bonds, so a formally empty shell has one too.", "Energies are from the valence-band top, and states are counted down to −12 eV, or −17 for Zr 4d and S 3p. A shell may have gaps between its marks, so its centre is a mean and needn't be a level. Weight in a distant band can pull a mark far out, and the centre too.", "The shares of the highest filled and the lowest empty state are means over any states that are degenerate with them. Those within 0.3 eV can differ, since a flatter band nearby can outweigh that state.", "The rest of the states lies in shells that aren't named, such as most elements' outer s, or in no orbital, as between the atoms. Most metals' empty p shells aren't projected on, so their neighbours' counts and shares take in part of that weight.", "The remaining notes are on the crystal's structure and ground state.", "r²SCAN puts Cu's and Ag's filled d levels too high, so such a compound's gap is typically 0.6 to 1.1 eV too narrow, and can close."], "values": {"filled_shells": {"Cu 3d": {"electrons_per_atom": 9.7, "centre_eV": -1.72, "lower_mark_eV": -3.7, "upper_mark_eV": -0.6}, "Zr 4d": {"electrons_per_atom": 2.6, "centre_eV": null, "lower_mark_eV": null, "upper_mark_eV": -1.2}, "S 3p": {"electrons_per_atom": 4.7, "centre_eV": -3.12, "lower_mark_eV": -4.8, "upper_mark_eV": -1.1}}, "shares_within_0.3_eV_of_the_valence_band_top_percent": {"S 3p": 49, "Cu 3d": 40, "Zr 4d": 8, "the rest": 3}, "shares_within_0.3_eV_of_the_conduction_band_bottom_percent": {"Zr 4d": 62, "S 3p": 17, "Cu 3d": 5, "the rest": 15}, "shares_of_the_highest_filled_state_percent": {"S 3p": 58, "Cu 3d": 38, "Zr 4d": 2, "the rest": 3}, "shares_of_the_lowest_empty_state_percent": {"Zr 4d": 63, "S 3p": 14, "Cu 3d": 4, "the rest": 19}}, "structure": {"cell": {"a": 7.424, "c": 35.788}, "sites": [["Cu", "3a", 0, 0, 0], ["Cu", "3a", 0, 0, 0.119], ["Cu", "3a", 0, 0, 0.2866], ["Cu", "3a", 0, 0, 0.6202], ["Zr", "3a", 0, 0, 0.8099], ["Zr", "9b", 0.1616, 0.8384, 0.3891], ["Zr", "9b", 0.1676, 0.8324, 0.8931], ["S", "3a", 0, 0, 0.1845], ["S", "3a", 0, 0, 0.4304], ["S", "3a", 0, 0, 0.6838], ["S", "3a", 0, 0, 0.9341], ["S", "9b", 0.1612, 0.8388, 0.7658], ["S", "9b", 0.1678, 0.8322, 0.2642], ["S", "9b", 0.1694, 0.8306, 0.0176], ["S", "9b", 0.1743, 0.8257, 0.5178]], "relaxed_in": "r²SCAN", "starting_structure": "a guess, made by putting other elements into another crystal's structure, and relaxing or resizing it with learned potentials"}, "ground_state": {"method": "r²SCAN", "program": "our DFT code", "energy_above_hull_meV_per_atom": 0, "magnetic_order": "none"}, "notes_on_the_results": {"notes": ["Part of Zr 4d lies far down, among the s bands, which pull its lower mark down to −10.4 eV, and can pull its centre too, which comes out at −3.79 eV, so neither is given as a value."]}, "run_times": {"this_property": ["Our DFT code, r²SCAN single point with density of states (27 atoms, 5×5×5 k-mesh, 9×9×9 k-mesh for the density of states): 2.3 min on 16 vCPUs (AMD EPYC)."]}}